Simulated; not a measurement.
{"series": "Wet etching by HF₂⁻, with 2 further water molecules: Si–OSiH₃, with OH or F on the centre", "what_changes": "the number of F groups on the centre", "about": "These values are gathered from the members' own records, and the series may have further members that aren't given here. A pair of members is compared in the methods that have both. The methods disagree on it if two put it in opposite orders, each by more than any stated margin, and it's otherwise too close to tell if one is within that margin. Signs are counted likewise. A percentage is null where the mean size is within the margin. Agreement between methods doesn't show that they're right.", "quantities": [{"quantity": "the free-energy barrier at 25 °C, in kJ/mol, as the largest rise from the separate reactants, their complex or an intermediate", "methods_and_checks": ["Each cluster is a free molecule, whose name gives the bond that breaks after a dash, or as atoms 1 and 2 of its SMILES, and one step's rate isn't a film's etch rate. The functionals' values are def2-TZVPD single points by PySCF 2.15.1, in SMD water unless another continuum is named, on B3LYP-D4's structures, which a learned potential proposed, and with B3LYP-D4's vibrations. Any CCSD(T) is Psi4 1.11's DLPNO, with MP2's correction to the basis limit and ωB97M-V's solvation. The separate reactants are the cluster alone, and the etchant with its waters, each at 1 mol/L but for water, which is pure. Every method's barrier is along the path whose top is the lowest found by ωB97M-V, though it may start from a minimum beside that path, and every method's highest free energy is on that same path, which needn't be the lowest by the other methods. These calculations missed their check against measurements. ωB97M-V's barriers are 13 kJ/mol (17%) off on average for molecules in water, and order 49 of 53 clearly different pairs rightly, but its differences are about as far off as the measured ones are large. Against films' etch rates it's 27 kJ/mol (30%) off for Si, Ge and their compounds, and 44 (54%) too low for metals' oxides. It orders only 24 of 35 clear pairs of films rightly, and wrongly makes nitride faster than silica in dilute HF, and Ge slower than Si in H₂O₂."], "members": [{"member": "Si(OH)₃–OSiH₃", "note": "Associative.", "ωB97M-V": 50.0, "PBE0-D3(BJ)": 55.2, "r²SCAN-D4": 46.8, "LC-ωPBE-D3(BJ)": 59.8, "CCSD(T)": 55.7, "ωB97M-V in C-PCM": 47.9}, {"member": "Si(OH)₂F–OSiH₃", "note": "Associative. Its record lists a doubt.", "ωB97M-V": 38.3, "PBE0-D3(BJ)": 42.6, "r²SCAN-D4": 29.1, "LC-ωPBE-D3(BJ)": 48.1, "CCSD(T)": 43.9, "ωB97M-V in C-PCM": 37.4}, {"member": "Si(OH)F₂–OSiH₃", "note": "Associative.", "ωB97M-V": 39.4, "PBE0-D3(BJ)": 45.8, "r²SCAN-D4": 28.5, "LC-ωPBE-D3(BJ)": 46.2, "CCSD(T)": 51.8, "ωB97M-V in C-PCM": 43.9}, {"member": "SiF₃–OSiH₃", "note": "Associative. Its record lists a doubt.", "ωB97M-V": 35.6, "PBE0-D3(BJ)": 39.3, "r²SCAN-D4": 30.1, "LC-ωPBE-D3(BJ)": 41.6, "CCSD(T)": 40.6, "ωB97M-V in C-PCM": 38.8}], "agreement": {"margin": 4.0, "all methods": {"on_each_member's_sign": {"agree": 4, "disagree": 0}, "on_each_pair's_order": {"agree": 2, "disagree": 0, "too_close_to_tell": 4}}, "PBE0-D3(BJ) against ωB97M-V": {"on_each_member's_sign": {"agree": 4, "disagree": 0}, "on_each_pair's_order": {"agree": 3, "disagree": 0, "too_close_to_tell": 3}, "mean_difference": 4.9, "mean_absolute_difference_as_percent_of_the_mean_size": 12.0, "mean_absolute_difference_in_changes_between_members_as_percent_of_their_mean_size": 20.3}, "r²SCAN-D4 against ωB97M-V": {"on_each_member's_sign": {"agree": 4, "disagree": 0}, "on_each_pair's_order": {"agree": 3, "disagree": 0, "too_close_to_tell": 3}, "mean_difference": -7.2, "mean_absolute_difference_as_percent_of_the_mean_size": 17.6, "mean_absolute_difference_in_changes_between_members_as_percent_of_their_mean_size": 60.5}, "LC-ωPBE-D3(BJ) against ωB97M-V": {"on_each_member's_sign": {"agree": 4, "disagree": 0}, "on_each_pair's_order": {"agree": 3, "disagree": 0, "too_close_to_tell": 3}, "mean_difference": 8.1, "mean_absolute_difference_as_percent_of_the_mean_size": 19.8, "mean_absolute_difference_in_changes_between_members_as_percent_of_their_mean_size": 32.5}, "CCSD(T) against ωB97M-V": {"on_each_member's_sign": {"agree": 4, "disagree": 0}, "on_each_pair's_order": {"agree": 2, "disagree": 0, "too_close_to_tell": 4}, "mean_difference": 7.18, "mean_absolute_difference_as_percent_of_the_mean_size": 17.6, "mean_absolute_difference_in_changes_between_members_as_percent_of_their_mean_size": 50.3}, "ωB97M-V in C-PCM against ωB97M-V": {"on_each_member's_sign": {"agree": 4, "disagree": 0}, "on_each_pair's_order": {"agree": 2, "disagree": 0, "too_close_to_tell": 4}, "mean_difference": 1.17, "mean_absolute_difference_as_percent_of_the_mean_size": 6.6, "mean_absolute_difference_in_changes_between_members_as_percent_of_their_mean_size": 54.0}}}, {"quantity": "the path's highest free energy above the separate reactants at 25 °C, in kJ/mol", "methods_and_checks": ["Each cluster is a free molecule, whose name gives the bond that breaks after a dash, or as atoms 1 and 2 of its SMILES, and one step's rate isn't a film's etch rate. The functionals' values are def2-TZVPD single points by PySCF 2.15.1, in SMD water unless another continuum is named, on B3LYP-D4's structures, which a learned potential proposed, and with B3LYP-D4's vibrations. Any CCSD(T) is Psi4 1.11's DLPNO, with MP2's correction to the basis limit and ωB97M-V's solvation. The separate reactants are the cluster alone, and the etchant with its waters, each at 1 mol/L but for water, which is pure. Every method's barrier is along the path whose top is the lowest found by ωB97M-V, though it may start from a minimum beside that path, and every method's highest free energy is on that same path, which needn't be the lowest by the other methods. These calculations missed their check against measurements. ωB97M-V's barriers are 13 kJ/mol (17%) off on average for molecules in water, and order 49 of 53 clearly different pairs rightly, but its differences are about as far off as the measured ones are large. Against films' etch rates it's 27 kJ/mol (30%) off for Si, Ge and their compounds, and 44 (54%) too low for metals' oxides. It orders only 24 of 35 clear pairs of films rightly, and wrongly makes nitride faster than silica in dilute HF, and Ge slower than Si in H₂O₂."], "members": [{"member": "Si(OH)₃–OSiH₃", "ωB97M-V": 50.0, "PBE0-D3(BJ)": 55.2, "r²SCAN-D4": 46.8, "LC-ωPBE-D3(BJ)": 59.8, "CCSD(T)": 55.7, "ωB97M-V in C-PCM": 47.9}, {"member": "Si(OH)₂F–OSiH₃", "ωB97M-V": 38.3, "PBE0-D3(BJ)": 42.6, "r²SCAN-D4": 29.1, "LC-ωPBE-D3(BJ)": 48.1, "CCSD(T)": 43.9, "ωB97M-V in C-PCM": 37.4}, {"member": "Si(OH)F₂–OSiH₃", "ωB97M-V": 36.4, "PBE0-D3(BJ)": 45.8, "r²SCAN-D4": 26.5, "LC-ωPBE-D3(BJ)": 46.2, "CCSD(T)": 51.8, "ωB97M-V in C-PCM": 39.6}, {"member": "SiF₃–OSiH₃", "ωB97M-V": 35.6, "PBE0-D3(BJ)": 39.3, "r²SCAN-D4": 30.1, "LC-ωPBE-D3(BJ)": 41.6, "CCSD(T)": 40.6, "ωB97M-V in C-PCM": 38.8}], "agreement": {"margin": 4.0, "all methods": {"on_each_member's_sign": {"agree": 4, "disagree": 0}, "on_each_pair's_order": {"agree": 2, "disagree": 0, "too_close_to_tell": 4}}, "PBE0-D3(BJ) against ωB97M-V": {"on_each_member's_sign": {"agree": 4, "disagree": 0}, "on_each_pair's_order": {"agree": 3, "disagree": 0, "too_close_to_tell": 3}, "mean_difference": 5.65, "mean_absolute_difference_as_percent_of_the_mean_size": 14.1, "mean_absolute_difference_in_changes_between_members_as_percent_of_their_mean_size": 39.9}, "r²SCAN-D4 against ωB97M-V": {"on_each_member's_sign": {"agree": 4, "disagree": 0}, "on_each_pair's_order": {"agree": 3, "disagree": 0, "too_close_to_tell": 3}, "mean_difference": -6.95, "mean_absolute_difference_as_percent_of_the_mean_size": 17.3, "mean_absolute_difference_in_changes_between_members_as_percent_of_their_mean_size": 52.8}, "LC-ωPBE-D3(BJ) against ωB97M-V": {"on_each_member's_sign": {"agree": 4, "disagree": 0}, "on_each_pair's_order": {"agree": 3, "disagree": 0, "too_close_to_tell": 3}, "mean_difference": 8.85, "mean_absolute_difference_as_percent_of_the_mean_size": 22.1, "mean_absolute_difference_in_changes_between_members_as_percent_of_their_mean_size": 25.3}, "CCSD(T) against ωB97M-V": {"on_each_member's_sign": {"agree": 4, "disagree": 0}, "on_each_pair's_order": {"agree": 2, "disagree": 0, "too_close_to_tell": 4}, "mean_difference": 7.93, "mean_absolute_difference_as_percent_of_the_mean_size": 19.8, "mean_absolute_difference_in_changes_between_members_as_percent_of_their_mean_size": 69.4}, "ωB97M-V in C-PCM against ωB97M-V": {"on_each_member's_sign": {"agree": 4, "disagree": 0}, "on_each_pair's_order": {"agree": 3, "disagree": 0, "too_close_to_tell": 3}, "mean_difference": 0.85, "mean_absolute_difference_as_percent_of_the_mean_size": 5.9, "mean_absolute_difference_in_changes_between_members_as_percent_of_their_mean_size": 44.3}}}]}